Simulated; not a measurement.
{"formula": "MgPtCm2O6", "space_group": "P2_1/c", "property": "altermagnetism and spin splitting", "method": {"name": "r²SCAN", "program": "dft", "known_error": "Its classing of a given order agreed with a second analysis for all 137 antiferromagnets in our tests, so it is as sure as the calculated order and structure."}, "notes": ["The values leave out spin–orbit coupling.", "The remaining notes are on the crystal's structure and ground state.", "Nearly all the compounds of Cm from which the hull is built are copies of like elements' compounds, so a missing competing phase is likelier than usual.", "The gap in r²SCAN is typically 20 to 30% too narrow, by our tests.", "With spin–orbit coupling a gap in r²SCAN is usually too narrow, so it needn't be nearer the real one than the gap without.", "r²SCAN can choose the wrong magnetic order, or give one to a crystal that really has none."], "structure": {"cell": {"a": 5.44, "b": 5.703, "c": 9.496, "beta": 124.74}, "sites": [["Mg", "2a", 0, 0, 0], ["Pt", "2d", 0.5, 0, 0.5], ["Cm", "4e", 0.2661, 0.0623, 0.7494], ["O", "4e", 0.1509, 0.0319, 0.2521], ["O", "4e", 0.2513, 0.6993, 0.0516], ["O", "4e", 0.3593, 0.2038, 0.0528]], "relaxed_in": "r²SCAN", "starting_structure": "a guess, made by putting other elements into another crystal's structure, with its cell estimated from like compounds, by learned potentials and a fit to DFT's volumes"}, "values": {"is_altermagnet": false, "largest_spin_moment_within_a_sphere_μB": 6.38, "best_other_order_less_best_altermagnet_meV_per_magnetic_atom": -3.8}, "ground_state": {"method": "r²SCAN", "program": "dft", "energy_above_hull_meV_per_atom": 0, "magnetic_order": "antiferromagnetic"}, "notes_on_the_results": {"notes": ["In the calculated order, spins are opposed in all of the Cm–Cm pairs at 3.82 Å and in all at 3.96 Å. The real crystal's pattern can be another.", "It isn't an altermagnet, since an inversion takes one spin's atoms to the other's, which makes the two spins' bands the same at every k-point. Of the orders that were searched, the best altermagnet lies 3.8 meV per Cm higher. That compares the best order of each sort on the structure and k-points of the search's rougher runs, and so leaves out what each gains by relaxing."]}}